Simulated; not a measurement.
{"formula": "AgCu3Cr8Se16", "space_group": "R3m", "property": "orbital make-up of the electronic states", "method": {"name": "r²SCAN, with Löwdin's projections of the states", "program": "our DFT code", "known_error": "In our tests on 61 crystals, our DFT code and VASP agreed within 0.05 eV on a centre and 1 point on a share nine times in ten, but another choice of orbitals often changes a share by 10 to 60% of itself, and typically moves a centre by 0.1 eV, or by 0.3 for an early metal's d and 0.7 for a metal's p."}, "notes": ["Our DFT code projects the states on free atoms' orbitals, made orthogonal by Löwdin's method, and our own script averages over energy, so counts and shares are approximate.", "A shell's centre is the mean energy of the middle 80% of its filled states, over all its element's atoms, and its marks are the means around their 10% and 90% points. Its count includes its share of the bonds, so a formally empty shell has one too.", "Energies are from the Fermi level, and states are counted down to −12 eV, or −17 for Cr 3d and Se 4p. A shell may have gaps between its marks, so its centre is a mean and needn't be a level. Weight in a distant band can pull a mark far out, and the centre too.", "Densities of states are of both spins, and are converged to about 5%, except beside narrow peaks and in dips. Those at the Fermi level are averaged over about 0.1 eV, so beside a steep edge they take in its tail.", "The rest of the states lies in shells that aren't named, such as most elements' outer s, or in no orbital, as between the atoms. Most metals' empty p shells aren't projected on, so their neighbours' counts and shares take in part of that weight.", "These states are calculated without spin–orbit coupling, which would split Se 4p.", "The remaining notes are on the crystal's structure and ground state.", "Without a U, r²SCAN can turn an insulating sulfide or selenide with moments into a metal, as r²SCAN did GaV₄S₈ in our tests, though most such metals had no gap in HSE06 either.", "r²SCAN can give a metal moments that are too large, or that the real one lacks, and can choose the wrong order."], "values": {"filled_shells": {"Ag 4d": {"electrons_per_atom": 9.7, "centre_eV": -4.01, "lower_mark_eV": -5.1, "upper_mark_eV": -1.9}, "Cu 3d": {"electrons_per_atom": 9.6, "centre_eV": -2.2, "lower_mark_eV": -3.6, "upper_mark_eV": -1.0}, "Cr 3d": {"electrons_per_atom": 4.8, "centre_eV": -2.08, "lower_mark_eV": -4.7, "upper_mark_eV": -0.8}, "Se 4p": {"electrons_per_atom": 4.6, "centre_eV": -3.0, "lower_mark_eV": -5.0, "upper_mark_eV": -0.9}}, "states_at_the_fermi_level_per_eV_per_atom": 0.34, "mean_states_per_eV_per_atom_in_ranges_from_the_fermi_level": {"−1.5 to 0 eV": 0.95, "−0.3 to 0 eV": 0.33, "0 to 0.3 eV": 0.32, "0 to 1.5 eV": 0.13}, "shares_at_the_fermi_level_percent": {"Se 4p": 65, "Cr 3d": 18, "Cu 3d": 11, "Ag 4d": 2, "the rest": 4}, "states_at_the_fermi_level_per_eV_per_atom_of_its_element": {"Ag 4d": 0.17, "Cu 3d": 0.35, "Cr 3d": 0.21, "Se 4p": 0.38}}, "structure": {"cell": {"a": 7.386, "c": 36.239}, "sites": [["Ag", "3a", 0, 0, -0.0002], ["Cu", "3a", 0, 0, 0.1253], ["Cu", "3a", 0, 0, 0.5009], ["Cu", "3a", 0, 0, 0.6259], ["Cr", "3a", 0, 0, 0.3125], ["Cr", "3a", 0, 0, 0.8134], ["Cr", "9b", 0.1669, 0.8331, 0.3978], ["Cr", "9b", 0.168, 0.832, 0.8952], ["Se", "3a", 0, 0, 0.1909], ["Se", "3a", 0, 0, 0.4355], ["Se", "3a", 0, 0, 0.6924], ["Se", "3a", 0, 0, 0.9303], ["Se", "9b", 0.1568, 0.8432, 0.2698], ["Se", "9b", 0.1572, 0.8428, 0.7708], ["Se", "9b", 0.1758, 0.8242, 0.5222], ["Se", "9b", 0.1843, 0.8157, 0.0242]], "relaxed_in": "r²SCAN", "starting_structure": "a guess, made by putting other elements into another crystal's structure, and relaxing or resizing it with learned potentials"}, "ground_state": {"method": "r²SCAN", "program": "our DFT code", "energy_above_hull_meV_per_atom": 4, "magnetic_order": "ferromagnetic"}, "notes_on_the_results": {"notes": ["Within 1.5 eV of the Fermi level the density of states, per eV and atom and averaged over about 0.1 eV, is highest (1.94) at −1.30 eV. It stays above half of that from −2.63 to −0.78 eV, which reaches beyond those 1.5 eV. Unaveraged, it is under 0.002, as in a gap or a very light band, from about +0.68 to +1.18 eV.", "The remaining notes are on the crystal's structure and ground state.", "The ground state's Fermi level lies about 0.7 eV below a gap of about 0.5 eV, with 4 holes between them for every 28 atoms."]}, "run_times": {"this_property": ["Our DFT code, r²SCAN single point with density of states (28 atoms, 6×6×6 k-mesh, 11×11×11 k-mesh for the density of states, spin-polarised): 13 min on 16 vCPUs (AMD EPYC)."]}}